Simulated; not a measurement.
{"film": "amorphous In–Ga–Zn oxide (In:Ga:Zn = 1:3:2)", "defect": "two H in an oxygen vacancy", "series": "Pairs of H in oxygen vacancies in amorphous In–Ga–Zn oxide (In:Ga:Zn = 1:3:2), from site to site", "method": "Plane-wave PAW DFT in our DFT code, at the one k-point (¼, ¼, ¼) and at the film's own fixed lattice. r²SCAN found the structures, with the middle of a smooth cutoff at 330 eV in the searches and then at 540 eV. HSE06, DD-PBE0 and HISS are single points at those structures, at 510 eV. DD-PBE0 has 1/ε∞ = 0.294 of exact exchange, by the film's calculated ε∞, and HISS is a double range-separated hybrid. An even number of electrons was relaxed without spin, and then tested for a lower magnetic state in r²SCAN, but in the hybrids only at saddles with a narrow gap. \"HSE06, relaxed\" is no single point, but has each structure converged again in HSE06. At each charge DFT relaxed starting structures about the site, and for a full shell that stayed there a learned potential proposed more. The lowest form at the site was taken, which needn't be the lowest in the cell. Where hops were searched, it then settled, step by step, into any lower minimum that it reaches with its electrons kept, either over less than 0.2 eV or, if that minimum is no hop away, by a way no higher than its lowest hop. Values are for the settled form unless they say otherwise. At charge 0 only forms with both H on metals were searched, and others may lie lower. At +2, which was searched less widely, the pair is H₂, or one H on metal with a hydroxyl near it. A hop moves an O or H by over 1.5 Å to another site, or changes what an H is bonded to. It keeps any trapped electrons at every minimum and saddle on its way, and in r²SCAN has a barrier back of at least 0.15 eV. Its barrier is r²SCAN's highest saddle over the start, with no zero-point energy or correction for images. Where it has several, those within 0.1 eV of that one were tested too, and some lower ones, as where its prefactor is large. Its rate adds the waiting time over any of them that lengthens the wait by a quarter or more in some method. An untested one may still be the slowest. A rate is along that one way, and counts no time in any minimum but the start. A hop's end may fall further. A single hop may be undone, so these aren't the activation energies of diffusion. Climbing-image nudged elastic bands (NEBs) ran towards the likeliest neighbouring minima. A saddle was sought at each hump, and any that converged was relaxed down both sides, until saddles, or NEBs with no hump, joined the two ends, or a few rounds had run. The lowest hops found are given, with each sort of end in turn. Rates are from harmonic transition-state theory with quantum modes and no thermal expansion, times Skodje and Truhlar's tunnelling factor for a parabolic barrier. A prefactor is one saddle's rate divided by exp(−barrier/kT), so it includes the zero-point energy, which the barrier leaves out. Every method's rate has r²SCAN's prefactor, in which any other mode within 15 cm⁻¹ of zero counts as 15. The modes are the whole cell's, at the lower cutoff. Structures and charges are r²SCAN's. In, Ga and Zn count as bonded to O within 2.65, 2.35 and 2.5 Å, and to H within 2.45, 2.2 and 2.25. A bond to O is broken or made if it passes that by 0.15 Å on both sides. Coordinates are in Å from the O, the vacant site, the H or the middle of two H.", "film's_making": "The film is modelled by 8 cubic, periodic and stoichiometric cells of 168 atoms, with no surface and no hydrogen of their own. A learned potential cooled each from a melt, at 10 K/ps from 1,900 to 700 K, at no pressure. r²SCAN relaxed the cells to zero pressure, though a cube keeps a shear stress of about 1 GPa, and aged them: it put a vacancy (neutral, and +2) or a proton at each O, or a hydride beside each metal atom, relaxed, undid that and relaxed again, and kept any form that was over 0.04 eV lower with no O–O or metal–metal bond. A wider search can still find lower ones. A sputtered or ALD film isn't made so, and its structure may differ.", "known_errors": "At 34 sites r²SCAN's search was repeated with twice the effort and another seed. Of their 50 lowest barriers, 37 stayed within 0.05 eV. The rest moved by a median of 24%, and three several-fold, mostly as the defect began in another form. At the full cutoff and with opposite finite differences, 12 hops' r²SCAN prefactors moved by 0.08 of a decade (root mean square; 20%), but the harmonic approximation itself wasn't tested. Converged again in cells eight times as large, in r²SCAN at the lower cutoff, 61 barriers moved by 0.10 eV (root mean square; 12% of their mean), and most where the defect rearranges the film widely. Nine more had saddles whose filled level lay over r²SCAN's conduction edge or within 0.3 eV of it, and at least four of those ionised. Even with their electrons kept at the defect, the nine fell by 25% on average (17% in HSE06 at those structures), and two by over 75%. At the same structures, 31 r²SCAN barriers differed in VASP by 0.05 eV (root mean square; 6%). Against the RPA at the same structures, 36 barriers of defects with H were on average 12% lower in r²SCAN, and 7 to 8% in HSE06 and DD-PBE0, while HISS's scattered by 12%. For 24 of bare vacancies, the root mean square difference was 5% in HSE06 and DD-PBE0, 10% in r²SCAN and 14% in HISS.", "lab_check": "We found no measured barrier or rate that is known to be this defect's, so these values are unchecked. Models of films' anneals and transistors' drift that were built on like calculations have missed their tests against measurements.", "cell": {"atoms": "In12 Ga36 Zn24 O96", "side_Å": 12.77, "film's_density_g/cm³": 5.48}, "site": "cell 6, site 122 (Ga2Zn2), an O that was chosen at random, apart from its cell's others", "charges": [{"charge": "0", "start": {"vacant_O_site_in_the_perfect_film": {"its_metals_(and_how_many_O_each_has)": "Ga at 1.84 Å (4 O), Zn at 1.98 Å (4 O), Ga at 2.01 Å (5 O), Zn at 2.16 Å (5 O)", "Bader_charge_e": -1.31, "electron's_potential_energy_over_the_mean_at_O_eV": -0.49}, "hydrogen_is": "two H on metals", "hydrogen": [{"nearest_O_Å": 2.369, "its_metals": "Ga at 1.63 Å (4 O), Zn at 1.66 Å (3 O)", "other_H_Å": 2.03, "Bader_charge_e": -0.45}, {"nearest_O_Å": 2.503, "its_metals": "Ga at 1.57 Å (3 O), Zn at 1.93 Å (4 O)", "other_H_Å": 2.03, "Bader_charge_e": -0.43}]}, "search": "31 relaxations at neighbouring places, 20 NEBs and 23 saddles", "ionising": "It can give electrons to the conduction band, as it becomes one H on metal and a hydroxyl. In r²SCAN the lowest such way found has its top 1.48 eV over the start. That is only an upper bound, and has no rate, since the band lies well over its true edge at this k-point.", "hops": [{"hop": "H moves among the metals", "saddles_on_the_way": 2, "at_the_highest": "a rearrangement on the way", "H_moves_Å": [1.19, 3.18], "film's_change": {"furthest_move": "Zn by 0.88 Å", "move_over_0.5_Å": "1 Zn and 5 O", "bonds_broken": "1 In–O, 1 Ga–O and 2 Zn–O", "bonds_made": "1 Ga–O and 4 Zn–O"}, "saddle": {"its_unstable_mode_moves_most": "H", "hydrogen": [{"nearest_O_Å": 2.326, "its_metals": "Ga at 1.65 Å (3 O), Zn at 1.72 Å (3 O)", "other_H_Å": 2.188, "Bader_charge_e": -0.45}, {"nearest_O_Å": 2.426, "its_metals": "Zn at 1.62 Å (4 O), Ga at 2.06 Å (3 O), Zn at 2.17 Å (3 O)", "other_H_Å": 2.188, "Bader_charge_e": -0.49}], "atoms_within_3.5_Å_of_the_moving_H_xyz": "H 0.00 0.00 0.00; Zn -0.79 -0.18 -1.40; Ga 1.84 -0.42 0.84; Zn -0.99 -1.09 1.59; H 0.70 -1.39 1.54; O -1.92 1.38 -0.53; O 2.28 0.84 -0.49; Ga -1.49 1.68 1.31; O -0.10 -2.46 -1.29; O 0.56 -0.02 -2.82; O -1.01 0.51 2.68; O -0.21 2.87 0.83; O -2.48 -1.62 0.54; Ga 1.69 1.28 -2.18; O 2.14 0.91 2.15; Zn -0.83 3.01 -1.06", "imaginary_wavenumber_cm⁻¹": 115}, "end": {"hydrogen_is": "two H on metals", "hydrogen": [{"nearest_O_Å": 2.662, "its_metals": "Ga at 1.62 Å (3 O), Zn at 1.81 Å (3 O)", "other_H_Å": 3.001, "Bader_charge_e": -0.45}, {"nearest_O_Å": 2.318, "its_metals": "Ga at 1.57 Å (3 O), Zn at 2.05 Å (3 O), Zn at 2.24 Å (4 O)", "other_H_Å": 3.001, "Bader_charge_e": -0.42}]}, "end_over_the_start_eV": {"r²SCAN": 0.15, "HSE06": 0.11, "DD-PBE0": 0.1, "HISS": 0.1, "HSE06, relaxed": 0.13}, "barrier_eV": {"r²SCAN": 0.63, "HSE06": 0.64, "DD-PBE0": 0.68, "HISS": 0.82, "HSE06, relaxed": 0.66}, "barrier's_range_across_methods": {"eV": 0.19, "percent_of_their_mean": 27}, "zero-point_change_eV": -0.1, "other_saddles_that_slow_it": [{"over_r²SCAN's_highest_eV": {"r²SCAN": -0.1, "HSE06": -0.13, "DD-PBE0": -0.15, "HISS": -0.22}, "imaginary_wavenumber_cm⁻¹": 76, "zero-point_change_eV": -0.04, "prefactor_THz": {"100 °C": 4.0, "250 °C": 3.5, "400 °C": 3.3}}], "rates": {"100 °C": {"prefactor_THz": 100.0, "log10_of_the_rate_per_second": {"r²SCAN": 5.2, "HSE06": 5.2, "DD-PBE0": 4.7, "HISS": 3.0, "HSE06, relaxed": 4.9}, "range_in_decades": 2.2, "H's_rate_over_D's": 1.2}, "250 °C": {"prefactor_THz": 60.0, "log10_of_the_rate_per_second": {"r²SCAN": 7.3, "HSE06": 7.3, "DD-PBE0": 7.0, "HISS": 5.9, "HSE06, relaxed": 7.1}, "range_in_decades": 1.5, "H's_rate_over_D's": 1.1}, "400 °C": {"prefactor_THz": 47.0, "log10_of_the_rate_per_second": {"r²SCAN": 8.4, "HSE06": 8.5, "DD-PBE0": 8.3, "HISS": 7.4, "HSE06, relaxed": 8.3}, "range_in_decades": 1.0, "H's_rate_over_D's": 1.1}}, "notes": ["Its rates, and H's over D's (in r²SCAN), count the other saddle given too, while the barrier and the prefactor beside them are those of r²SCAN's highest alone. A height over it is from single points at both saddles, as the search left them, with spin tested only at a narrow gap. Relaxed HSE06 takes HSE06's."]}, {"hop": "from two H on metals to H₂", "saddles_on_the_way": 1, "H_moves_Å": [0.93, 1.8], "film's_change": {"furthest_move": "Zn by 1.47 Å", "move_over_0.5_Å": "2 Zn", "bonds_broken": "1 Zn–O", "bonds_made": "2 Zn–O"}, "saddle": {"its_unstable_mode_moves_most": "H", "hydrogen": [{"nearest_O_Å": 2.245, "its_metals": "Ga at 1.88 Å (4 O), Zn at 1.89 Å (3 O)", "other_H_Å": 0.906, "Bader_charge_e": -0.3}, {"nearest_O_Å": 2.414, "its_metals": "Ga at 1.90 Å (3 O), Zn at 2.08 Å (3 O), Zn at 2.25 Å (3 O)", "other_H_Å": 0.906, "Bader_charge_e": 0.01}], "atoms_within_3.5_Å_of_the_moving_H_xyz": "H 0.00 0.00 0.00; H -0.46 -0.69 0.36; Ga 1.59 1.03 -0.23; Zn -0.52 0.90 -1.80; Zn -1.97 0.19 1.06; Ga -0.02 -2.29 -0.52; O -0.41 -1.17 -2.07; O -1.08 1.65 1.78; O 2.69 -0.53 0.22; O 0.29 -2.52 1.42; O -3.00 -0.13 -0.42; O 1.95 2.22 1.24; O -1.77 2.36 -1.27; Zn 0.56 1.58 2.74; O -2.05 -1.24 2.34; Ga -1.66 2.92 0.59; Zn -2.58 -1.14 -2.04; O 0.64 -0.26 3.42", "imaginary_wavenumber_cm⁻¹": 286}, "end": {"hydrogen_is": "H₂", "hydrogen": [{"nearest_O_Å": 2.139, "its_metals": "Ga at 2.17 Å (4 O)", "other_H_Å": 0.75, "Bader_charge_e": -0.06}, {"nearest_O_Å": 2.399, "other_H_Å": 0.75, "Bader_charge_e": -0.01}], "trapped_electrons": {"of_the_highest_filled_level": "Ga with 3 O has 25% (and gains 0.81 e), Zn with 3 O has 16% (and gains 0.35 e)", "closest_of_those_metals": "Ga–Zn at 2.45 Å, against 3.31 in the perfect film"}}, "end_over_the_start_eV": {"r²SCAN": 1.23, "HSE06": 1.27, "DD-PBE0": 1.34, "HISS": 1.51, "HSE06, relaxed": 1.29}, "barrier_eV": {"r²SCAN": 1.48, "HSE06": 1.58, "DD-PBE0": 1.66, "HISS": 1.82, "HSE06, relaxed": 1.58}, "barrier's_range_across_methods": {"eV": 0.34, "percent_of_their_mean": 21}, "zero-point_change_eV": -0.09, "rates": {"100 °C": {"prefactor_THz": 220.0, "log10_of_the_rate_per_second": {"r²SCAN": -5.7, "HSE06": -7.0, "DD-PBE0": -8.1, "HISS": -10.3, "HSE06, relaxed": -7.0}, "range_in_decades": 4.6, "H's_rate_over_D's": 1.6}, "250 °C": {"prefactor_THz": 140.0, "log10_of_the_rate_per_second": {"r²SCAN": -0.1, "HSE06": -1.1, "DD-PBE0": -1.8, "HISS": -3.4, "HSE06, relaxed": -1.1}, "range_in_decades": 3.3, "H's_rate_over_D's": 1.4}, "400 °C": {"prefactor_THz": 110.0, "log10_of_the_rate_per_second": {"r²SCAN": 3.0, "HSE06": 2.2, "DD-PBE0": 1.6, "HISS": 0.4, "HSE06, relaxed": 2.2}, "range_in_decades": 2.5, "H's_rate_over_D's": 1.3}}}, {"hop": "from two H on metals to one H on metal and a hydroxyl", "saddles_on_the_way": 1, "H_moves_Å": [2.9, 0.18], "film's_change": {"furthest_move": "Zn by 1.06 Å", "move_over_0.5_Å": "1 Zn and 1 O", "bonds_broken": "1 Zn–O", "bonds_made": "1 Zn–O"}, "saddle": {"its_unstable_mode_moves_most": "H", "hydrogen": [{"nearest_O_Å": 1.27, "next_O_Å": 2.91, "between_those_O_Å": 3.11, "nearest_O's_metals": "Ga at 1.87 Å (4 O), Zn at 1.94 Å (4 O), Zn at 2.08 Å (3 O)", "other_H_Å": 1.947, "Bader_charge_e": 0.18}, {"nearest_O_Å": 2.465, "its_metals": "Ga at 1.55 Å (3 O), Zn at 1.98 Å (4 O)", "other_H_Å": 1.947, "Bader_charge_e": -0.42}], "atoms_within_3.5_Å_of_the_moving_H_xyz": "H 0.00 0.00 0.00; O -0.39 1.05 0.61; Zn -1.58 -0.55 0.00; H 0.72 0.55 -1.73; Ga 0.12 -2.12 -1.00; Ga 2.02 0.86 -0.94; Zn 0.81 1.30 2.11; Ga -1.32 2.43 -0.23; O -1.89 -1.46 1.66; O 0.47 -2.78 0.93; O 0.78 -0.49 2.86; O 2.94 -0.69 -0.39; O 2.24 2.04 0.52; O -2.90 -0.14 -1.22; Zn -0.78 0.63 -3.01; O -0.36 -1.34 -2.91; Ga -0.24 -2.02 2.52; O -1.57 2.17 -2.10", "imaginary_wavenumber_cm⁻¹": 1465}, "end": {"hydrogen_is": "one H on metal and a hydroxyl", "hydrogen": [{"nearest_O_Å": 1.036, "next_O_Å": 1.54, "between_those_O_Å": 2.58, "nearest_O's_metals": "Ga at 1.90 Å (4 O), Zn at 2.08 Å (4 O), Zn at 2.09 Å (3 O)", "other_H_Å": 2.442, "Bader_charge_e": 0.63}, {"nearest_O_Å": 2.506, "its_metals": "Ga at 1.57 Å (3 O), Zn at 1.91 Å (4 O)", "other_H_Å": 2.442, "Bader_charge_e": -0.45}], "trapped_electrons": {"of_the_highest_filled_level": "Ga with 4 O has 21% (and gains 0.65 e), Zn with 3 O has 19% (and gains 0.43 e)", "closest_of_those_metals": "Ga–Zn at 2.40 Å, against 3.07 in the perfect film"}}, "end_over_the_start_eV": {"r²SCAN": 0.87, "HSE06": 0.89, "DD-PBE0": 0.98, "HISS": 1.23, "HSE06, relaxed": 0.91}, "barrier_eV": {"r²SCAN": 2.38, "HSE06": 2.44, "DD-PBE0": 2.5, "HISS": 2.68, "HSE06, relaxed": 2.45}, "barrier's_range_across_methods": {"eV": 0.3, "percent_of_their_mean": 12}, "zero-point_change_eV": -0.08, "rates": {"100 °C": {"prefactor_THz": 960.0, "log10_of_the_rate_per_second": {"r²SCAN": -17.1, "HSE06": -17.9, "DD-PBE0": -18.7, "HISS": -21.2, "HSE06, relaxed": -18.1}, "range_in_decades": 4.1, "H's_rate_over_D's": 8.0}, "250 °C": {"prefactor_THz": 160.0, "log10_of_the_rate_per_second": {"r²SCAN": -8.7, "HSE06": -9.3, "DD-PBE0": -9.8, "HISS": -11.6, "HSE06, relaxed": -9.4}, "range_in_decades": 2.9, "H's_rate_over_D's": 2.6}, "400 °C": {"prefactor_THz": 97.0, "log10_of_the_rate_per_second": {"r²SCAN": -3.8, "HSE06": -4.3, "DD-PBE0": -4.7, "HISS": -6.1, "HSE06, relaxed": -4.4}, "range_in_decades": 2.3, "H's_rate_over_D's": 2.0}}, "notes": ["At the end, in r²SCAN, the highest filled level lies over the conduction edge or within 0.3 eV of it, so in a larger cell the band may take its electrons."]}]}], "note_on_the_runs": "A run of rough relaxations has up to four, with the time of all and the steps of the longest.", "run_times": ["rough r²SCAN relaxations of a search, in our DFT code, 8 runs (169 atoms): 362 to 681 s each on 8 vCPUs (AMD EPYC).", "rough r²SCAN bands, with their saddles and descents, in our DFT code, 20 runs (169 atoms): 173 to 2,489 s each on 8 vCPUs (AMD EPYC).", "r²SCAN saddle search and single point, in our DFT code, 4 runs (169 atoms): 201 to 342 s each on 8 vCPUs (AMD EPYC).", "single points in HSE06, DD-PBE0, HISS, with the search for lower states, in our DFT code, 6 runs (169 atoms): 39 to 111 s each on one H200.", "HSE06 saddle search and single point, in our DFT code, 3 runs (169 atoms): 29 to 38 s each on one H200.", "r²SCAN relaxation and single point, in our DFT code, 3 runs (169 atoms): 191 to 296 s each on 8 vCPUs (AMD EPYC).", "HSE06 relaxation and single point, in our DFT code, 3 runs (169 atoms): 21 to 27 s each on one H200.", "the whole cell's rough r²SCAN force constants, by finite differences, in our DFT code, 4 runs (169 atoms): 164 to 199 s each on one H200.", "the whole cell's rough r²SCAN force constants, by finite differences, in our DFT code (169 atoms): 183 s on one H100.", "single points in r²SCAN, HSE06, DD-PBE0, HISS, with the search for lower states, in our DFT code, 2 runs (169 atoms): 59 to 66 s each on one H100."]}